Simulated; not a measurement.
{"formula": "Ca4Pt2Cu", "space_group": "R-3m", "property": "orbital make-up of the electronic states", "method": {"name": "r²SCAN, with Löwdin's projections of the states", "program": "our DFT code", "known_error": "In our tests on 61 crystals, our DFT code and VASP agreed within 0.05 eV on a centre and 1 point on a share nine times in ten, but another choice of orbitals often changes a share by 10 to 60% of itself, and typically moves a centre by 0.1 eV, or by 0.3 for an early metal's d and 0.7 for a metal's p."}, "notes": ["Our DFT code projects the states on free atoms' orbitals, made orthogonal by Löwdin's method, and our own script averages over energy, so counts and shares are approximate.", "A shell's centre is the mean energy of the middle 80% of its filled states, over all its element's atoms, and its marks are the means around their 10% and 90% points. Its count includes its share of the bonds, so a formally empty shell has one too.", "Energies are from the Fermi level, and states are counted down to −12 eV. A shell may have gaps between its marks, so its centre is a mean and needn't be a level. Weight in a distant band can pull a mark far out, and the centre too.", "Densities of states are of both spins, and are converged to about 5%, except beside narrow peaks and in dips. Those at the Fermi level are averaged over about 0.1 eV, so beside a steep edge they take in its tail.", "The empty d shell of Ca is projected on for the shares, and not for the counts.", "The d shell of Ca is wide enough to take in part of the neighbours' states, so its weight at the Fermi level can be too high.", "These states are calculated without spin–orbit coupling, which would split Pt 5d."], "caution": "Some of these results are doubtful; see the notes after them.", "structure": {"cell": {"a": 4.922, "c": 24.051}, "sites": [["Ca", "6c", 0, 0, 0.1263], ["Ca", "6c", 0, 0, 0.3768], ["Pt", "6c", 0, 0, 0.2523], ["Cu", "3a", 0, 0, 0]], "relaxed_in": "r²SCAN", "starting_structure": "a guess, made by putting other elements into a known structure and scaling its cell"}, "values": {"filled_shells": {"Pt 5d": {"electrons_per_atom": 9.5, "centre_eV": -3.13, "lower_mark_eV": -3.5, "upper_mark_eV": -2.6}, "Cu 3d": {"electrons_per_atom": 9.9, "centre_eV": -2.91, "lower_mark_eV": -3.5, "upper_mark_eV": -2.5}}, "states_at_the_fermi_level_per_eV_per_atom": 0.39, "mean_states_per_eV_per_atom_in_ranges_from_the_fermi_level": {"−1.5 to 0 eV": 0.27, "−0.3 to 0 eV": 0.33, "0 to 0.3 eV": 0.63, "0 to 1.5 eV": 0.67}, "shares_at_the_fermi_level_percent": {"Ca 3d": 41, "Pt 5d": 7, "Cu 3d": 1, "the rest": 51}, "states_at_the_fermi_level_per_eV_per_atom_of_its_element": {"Ca 3d": 0.28, "Pt 5d": 0.097, "Cu 3d": 0.019}}, "ground_state": {"method": "r²SCAN", "program": "our DFT code", "energy_above_hull_meV_per_atom": 67, "magnetic_order": "none"}, "notes_on_the_results": {"notes": ["Within 1.5 eV of the Fermi level the density of states, per eV and atom and averaged over about 0.1 eV, is highest (0.83) at +1.35 eV. Within 1.5 eV of the Fermi level it is lowest (0.11) at the lower end of that range.", "The rest of the states lies in shells that aren't named, such as most elements' outer s, or in no orbital, as between the atoms. At the Fermi level it is so large that the named shells are a poor description. Most metals' empty p shells aren't projected on, so their neighbours' counts and shares take in part of that weight."]}, "run_times": {"this_property": ["Our DFT code, r²SCAN single point with density of states, 2 runs (7 atoms, 9×9×9 k-mesh, 16×16×16 k-mesh for the density of states): 22 to 23 s each on 16 vCPUs (AMD EPYC).", "Of these, the runs added for the analysis of the shells (methods run: r²SCAN) used 5.9 vCPU-minutes.", "Of these, the runs added for the analysis of the Fermi level (methods run: r²SCAN) used 6.1 vCPU-minutes.", "A calculation may also rest on runs that weren't added for it."]}}